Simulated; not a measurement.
{"material": "P-31c Ti₃O(10-10) on R-3 ZnPdF₆(01-12)", "family": "metals on semiconductors and insulators", "design": {"substrate": "ZnPdF6", "film": "Ti3O", "fit": 1}, "method": "One abrupt interface between two stoichiometric slabs in vacuum, at 0 K, with the film strained to the substrate. Indices are on the axes of each space group's standard setting. Each crystal was relaxed beforehand in r²SCAN+rVV10 in VASP. The learned potential PET-MAD ranked its faces and endings, and with D3 chose the arrangement, and but for magnetic metals and some other magnets set the film's thinning and inner displacements and each slab's far face, which DFT holds as they are. r²SCAN+rVV10 in our DFT code (PAW, 480 eV, dipole correction) relaxed up to 6 Å on each side of the interface, and the same atoms of each slab alone, for up to three pairs of endings. The values are those of the pair with the highest work of separation less the cost of its two cuts, which is the potential's less what the bare slabs gain in DFT. Band edges are those of the unstrained bulk crystals in HSE06, plus any spin–orbit shift from r²SCAN in VASP, lined up by the atoms' potentials in each slab's middle, and followed to the interface along any field there.", "check_against_measurements": {"summary": "The barriers were compared with published measurements on 249 pairs, whatever face was measured and with a pair's two barriers related by its measured gap, and were 0.45 eV off for electrons and 0.53 for holes (root mean square), with the largest misses on wide gaps. Their differences between two substrates under one metal beat predicting none, though for electrons only narrowly without the gaps of over 5 eV, but those between two metals on one substrate didn't: they were 0.44 eV off against 0.38, though 70% of those measured at 0.2 eV or more had the right sign. The works were compared with those of 62 pairs, mostly from liquid drops on ceramics or glass and then raised by 28% (the median by which the solid metals' calculated surface energies exceed their liquids' measured surface tensions), and were 0.76 J/m² too high on average, most of all on nitrides, SiC and diamond, and their differences were worse than predicting none (1.04 against 0.54 J/m²). The dipole is unchecked. Where two metals' barriers were calculated to differ by 0.65 eV or more, the measured difference was typically a third of that, so a ranking of metals is the calculation's, and may not hold in real contacts. The 25 electron barriers that were calculated at 0.6 eV or less, with 1.5 eV or more for holes, were 0.5 eV too low on average. About a fifth of the library was added after this comparison: most of its magnets, ordered alloys and semimetals, every crystal of over 24 atoms, and those with Pr, Nd or a noble gas. Eleven electron barriers with those metals, seven of them Cr's, were then 0.77 eV off, or 0.43 without Cr on BN, which was 2.2 eV too low. Three more were stopped unfinished.", "properties": {"electron barrier": {"bar": "missed, with an error in a change of substrate of 0.63 eV, against a bar of 0.40 and 1.31 for predicting no change", "least_change_taken_as_resolved": "0.65 eV"}, "hole barrier": {"bar": "missed, with an error in a change of substrate of 0.80 eV, against a bar of 0.40 and 1.71 for predicting no change", "least_change_taken_as_resolved": "0.8 eV"}}, "failed": {"a barrier's change between two metals on one substrate": "an error of 0.44 eV, against a bar of 0.40 and 0.38 for predicting no change", "work of separation": "an error in a change of 1.04 J/m², against a bar of 0.45 and 0.54 for predicting no change"}}, "known_limit": "Against measurements of liquid metals on crystals with a gap, this method's works of separation did worse than predicting no change. They are those of ideal, clean faces, and can be many times the measured ones, above all on diamond, SiC and nitrides. Our DFT code often warns that a k-mesh, which is shifted off Γ, lacks the crystal's symmetry. For 107 bulk crystals with that warning, the HSE06 gaps were within 0.1 eV of VASP's. Its effect on the slabs is untested.", "warnings": ["Nothing tests how far the two crystals would react in time, or whether this interface could be grown. Other faces, endings or oxygen contents can give very different values."], "caution": "Some of these results are doubtful; see the notes after them.", "substrate": {"formula": "ZnPdF6", "space_group": "R-3", "lattice_lengths_A": [4.864, 4.864, 13.649], "face": "(01-12)", "cells_in_the_ending": 1, "outer_planes_before_relaxing": "F, F₂ at 1.2 Å, ZnPd at 1.7 Å, F₂ at 2.3 Å (the cut goes through a plane of F₂, and leaves it partly filled, with F)", "on_the_relaxed_bare_face": "each element's outermost atom lies at a depth of 0.0 Å for F, 1.7 Å for Pd and 1.9 Å for Zn", "hse06_gap_eV": 3.9, "r2scan_rvv10_gap_without_spin_orbit_coupling_eV": 2.19, "spin_orbit_coupling_included": true, "bare_ionisation_energy_eV": 11.01, "bare_electron_affinity_eV": 7.11}, "film": {"formula": "Ti3O", "space_group": "P-31c", "lattice_lengths_A": [5.127, 5.127, 9.462], "face": "(10-10)", "cells_in_the_ending": 1, "outer_planes_before_relaxing": "Ti₄O, Ti₄O₂ at 1.5 Å, Ti₄O at 3.0 Å", "on_the_relaxed_bare_face": "each element's outermost atom lies at a depth of 0.0 Å for Ti and 0.0 Å for O", "note": "The lattice lengths are the unstrained crystal's, and the bare levels the strained film's.", "bare_work_function_eV": 3.36}, "fit": "1 cell of Ti₃O(10-10) on 2 of ZnPdF₆(01-12), with [1-210] along [01-1-1], in 52.0 Å² and 144 atoms; the film is strained by +4.3% and +2.8% in the plane and −2.4% along its normal", "values": {"electron_barrier_eV": 0.82, "hole_barrier_eV": 3.08, "work_of_separation_J_per_m2": 8.77, "shortest_distance_across_A": 1.75, "interface_dipole_eV": -4.57}, "standard_errors": {}, "definitions": {"electron_barrier_eV": "The substrate's conduction edge less the Fermi level.", "hole_barrier_eV": "The Fermi level less the substrate's valence edge.", "work_of_separation_J_per_m2": "The energy to part the interface into two relaxed slabs, with the film still strained.", "shortest_distance_across_A": "The shortest distance between an atom of the substrate and one of the film.", "interface_dipole_eV": "How far joining raises the film's levels against the substrate's, from where a common vacuum level puts them."}, "search": ["the learned potential PET-MAD, with D3's dispersion, relaxed 32 placings, and has a work of separation of 8.60 J/m² for this one", "ZnPdF₆ ends, before relaxing and in one cell of its face, in F, F₂ at 1.2 Å, ZnPd at 1.7 Å, F₂ at 2.3 Å (the cut goes through a plane of F₂, and leaves it partly filled, with F)", "Ti₃O ends, before relaxing and in one cell of its face, in Ti₄O, Ti₄O₂ at 1.5 Å, Ti₄O at 3.0 Å"], "other_endings": [], "bonding": "shortest distance across 1.75 Å (Ti–F, the film's atom first); contacts within 1.17 times their covalent radii and 0.7 Å of both atoms' shortest: Ti–F 48.1 per nm² at 1.75–2.35 Å, Ti–Pd 5.8 per nm² at 2.36–2.69 Å", "structure": {"cell_A": [[0.0, 5.347, 0.0], [-9.729, 0.0, 0.0], [0.0, 0.0, 48.0]], "symbols": "F F F Zn Pd F F F F F F Zn Pd F F F F F F Zn Pd F F F F F F Zn Pd F F F F F F Zn Pd F F F F F F Zn Pd F F F F F F Zn Pd F F F F F F Zn Pd F F F F F F Zn Pd F F F F F F Zn Pd F F F F F F Zn Pd F F F F F F Zn Pd F F F Ti Ti O Ti Ti Ti Ti O O Ti Ti Ti Ti O Ti Ti Ti Ti O Ti Ti Ti Ti O O Ti Ti Ti Ti O Ti Ti Ti Ti O Ti Ti Ti Ti O O Ti Ti Ti Ti O Ti Ti", "substrate_atoms": 96, "positions_from_the_learned_potential_A": [[-4.17, 2.52, 7.22], [-1.56, 3.33, 8.37], [-0.88, 0.67, 8.36], [-2.36, 4.96, 9.11], [-4.88, 2.31, 8.92], [-4.03, 3.96, 9.46], [-3.33, 1.28, 9.45], [-0.75, 2.07, 10.73], [-1.61, 4.76, 10.91], [-3.97, 0.15, 12.02], [-3.23, 2.87, 12.05], [-4.88, 1.85, 12.58], [-2.43, 4.52, 12.63], [-1.64, 0.83, 13.18], [-0.87, 3.56, 13.19], [-3.2, 4.28, 14.36], [-4.1, 1.62, 14.46], [-1.56, 2.34, 15.63], [-0.8, 5.07, 15.65], [-2.43, 4.05, 16.2], [-4.86, 1.38, 16.2], [-4.07, 3.04, 16.76], [-3.3, 0.42, 16.78], [-0.77, 1.15, 17.95], [-1.66, 3.83, 18.04], [-4.0, 4.55, 19.21], [-3.23, 1.94, 19.23], [-4.86, 0.92, 19.79], [-2.43, 3.59, 19.79], [-1.64, 5.25, 20.35], [-0.87, 2.63, 20.36], [-3.2, 3.36, 21.53], [-4.1, 0.7, 21.63], [-1.56, 1.42, 22.8], [-0.8, 4.15, 22.82], [-2.36, 3.13, 23.21], [-4.85, 0.51, 23.39], [-3.98, 2.21, 24.09], [-3.35, 4.75, 24.16], [-0.64, 0.25, 25.28], [-1.76, 2.93, 25.15], [-4.22, 2.63, 27.06], [-3.05, 4.76, 27.06], [-4.56, 3.67, 25.36], [-1.7, 1.08, 27.04], [-2.27, 2.91, 28.88], [-0.39, 4.52, 29.28], [-3.87, 0.63, 29.06], [-9.03, 2.52, 7.22], [-6.42, 3.33, 8.37], [-5.75, 0.67, 8.36], [-7.23, 4.96, 9.11], [-0.01, 2.31, 8.92], [-8.9, 3.96, 9.46], [-8.2, 1.28, 9.45], [-5.62, 2.07, 10.73], [-6.48, 4.76, 10.91], [-8.84, 0.15, 12.02], [-8.1, 2.87, 12.05], [-0.01, 1.85, 12.58], [-7.29, 4.52, 12.63], [-6.5, 0.83, 13.18], [-5.73, 3.56, 13.19], [-8.06, 4.28, 14.36], [-8.96, 1.62, 14.46], [-6.43, 2.34, 15.63], [-5.66, 5.07, 15.65], [-7.3, 4.05, 16.2], [0.0, 1.38, 16.2], [-8.93, 3.04, 16.76], [-8.17, 0.42, 16.78], [-5.63, 1.15, 17.95], [-6.53, 3.83, 18.04], [-8.86, 4.55, 19.21], [-8.09, 1.94, 19.23], [0.0, 0.92, 19.79], [-7.3, 3.59, 19.79], [-6.5, 5.25, 20.35], [-5.73, 2.63, 20.36], [-8.06, 3.36, 21.53], [-8.96, 0.7, 21.63], [-6.43, 1.42, 22.8], [-5.66, 4.15, 22.82], [-7.24, 3.15, 23.28], [-9.67, 0.6, 23.39], [-8.7, 2.33, 24.42], [-8.17, 4.82, 24.11], [-5.47, 0.16, 25.28], [-6.34, 2.92, 25.23], [-0.2, 2.79, 27.11], [-8.27, 4.56, 26.85], [-0.02, 3.73, 25.16], [-6.92, 1.73, 26.99], [-5.35, 2.59, 29.23], [-5.61, 4.84, 27.78], [-9.31, 1.58, 29.09], [-6.16, 0.75, 40.78], [-8.74, 2.62, 40.78], [-2.59, 4.36, 40.78], [-3.75, 2.77, 40.76], [-1.42, 0.62, 40.76], [-3.9, 5.31, 39.49], [-1.27, 3.42, 39.48], [-7.45, 1.69, 39.51], [-2.59, 1.69, 39.48], [-6.18, 3.47, 39.42], [-8.72, 5.25, 39.42], [-6.21, 0.8, 38.0], [-8.69, 2.58, 38.0], [-7.45, 4.36, 37.99], [-3.89, 2.48, 37.99], [-1.28, 0.9, 37.99], [-6.14, 3.58, 36.56], [-8.77, 5.16, 36.56], [-2.59, 1.69, 36.55], [-3.87, 5.24, 36.57], [-1.3, 3.48, 36.57], [-3.87, 2.58, 35.14], [-1.31, 0.8, 35.15], [-7.45, 4.36, 35.12], [-2.59, 4.37, 35.14], [-6.17, 0.8, 35.12], [-8.73, 2.58, 35.12], [-6.18, 3.47, 33.72], [-8.69, 5.25, 33.65], [-7.46, 1.7, 33.69], [-3.92, 5.16, 33.75], [-1.25, 3.6, 33.68], [-6.16, 0.9, 32.24], [-8.69, 2.5, 32.2], [-2.62, 4.39, 32.3], [-3.89, 2.59, 32.3], [-1.26, 0.9, 32.3], [-3.83, 0.02, 30.98], [-1.59, 3.62, 30.72], [-7.38, 1.64, 30.74], [-2.59, 1.73, 31.01], [-6.18, 3.56, 30.83], [-8.76, 0.07, 30.67], [-6.2, 0.62, 29.35], [-8.3, 3.14, 28.03], [-7.49, 4.37, 29.42], [-4.03, 3.95, 28.49], [-1.55, 1.02, 29.37]], "relaxed_positions_A": [[-4.17, 2.52, 7.22], [-1.56, 3.33, 8.37], [-0.88, 0.67, 8.36], [-2.36, 4.96, 9.11], [-4.88, 2.31, 8.92], [-4.03, 3.96, 9.46], [-3.33, 1.28, 9.45], [-0.75, 2.07, 10.73], [-1.61, 4.76, 10.91], [-3.97, 0.15, 12.02], [-3.23, 2.87, 12.05], [-4.88, 1.85, 12.58], [-2.43, 4.52, 12.63], [-1.64, 0.83, 13.18], [-0.87, 3.56, 13.19], [-3.2, 4.28, 14.36], [-4.1, 1.62, 14.46], [-1.56, 2.34, 15.63], [-0.8, 5.07, 15.65], [-2.43, 4.05, 16.2], [-4.86, 1.38, 16.2], [-4.07, 3.04, 16.76], [-3.3, 0.42, 16.78], [-0.77, 1.15, 17.95], [-1.66, 3.83, 18.04], [-4.0, 4.55, 19.21], [-3.23, 1.94, 19.23], [-4.86, 0.92, 19.79], [-2.43, 3.59, 19.79], [-1.64, 5.25, 20.35], [-0.87, 2.63, 20.36], [-3.2, 3.36, 21.53], [-4.1, 0.7, 21.63], [-1.56, 1.42, 22.8], [-0.8, 4.15, 22.82], [-2.33, 3.1, 23.23], [-4.8, 0.48, 23.39], [-3.98, 2.24, 24.05], [-3.24, 4.74, 24.13], [-0.39, 0.52, 25.38], [-1.69, 2.99, 25.18], [-3.59, 3.35, 27.19], [-2.2, 5.5, 27.89], [-4.35, 3.65, 25.4], [0.03, 1.29, 27.53], [-2.01, 3.18, 29.07], [-0.09, 4.71, 29.53], [-3.75, 1.22, 29.29], [-9.03, 2.52, 7.22], [-6.42, 3.33, 8.37], [-5.75, 0.67, 8.36], [-7.23, 4.96, 9.11], [-0.01, 2.31, 8.92], [-8.9, 3.96, 9.46], [-8.2, 1.28, 9.45], [-5.62, 2.07, 10.73], [-6.48, 4.76, 10.91], [-8.84, 0.15, 12.02], [-8.1, 2.87, 12.05], [-0.01, 1.85, 12.58], [-7.29, 4.52, 12.63], [-6.5, 0.83, 13.18], [-5.73, 3.56, 13.19], [-8.06, 4.28, 14.36], [-8.96, 1.62, 14.46], [-6.43, 2.34, 15.63], [-5.66, 5.07, 15.65], [-7.3, 4.05, 16.2], [0.0, 1.38, 16.2], [-8.93, 3.04, 16.76], [-8.17, 0.42, 16.78], [-5.63, 1.15, 17.95], [-6.53, 3.83, 18.04], [-8.86, 4.55, 19.21], [-8.09, 1.94, 19.23], [0.0, 0.92, 19.79], [-7.3, 3.59, 19.79], [-6.5, 5.25, 20.35], [-5.73, 2.63, 20.36], [-8.06, 3.36, 21.53], [-8.96, 0.7, 21.63], [-6.43, 1.42, 22.8], [-5.66, 4.15, 22.82], [-7.25, 3.16, 23.3], [-9.54, 0.83, 23.43], [-8.32, 2.66, 24.92], [-8.03, 4.96, 23.99], [-5.37, 0.06, 25.18], [-5.86, 2.7, 26.03], [-0.08, 3.86, 27.08], [-7.39, 5.06, 26.57], [-0.09, 3.93, 24.79], [-7.36, 2.19, 27.38], [-5.25, 3.15, 29.1], [-5.16, 5.43, 27.87], [-9.58, 2.55, 30.5], [-6.02, 1.1, 40.88], [-8.6, 2.97, 40.88], [-2.45, 4.72, 40.88], [-3.61, 3.12, 40.87], [-1.28, 0.97, 40.86], [-3.76, 5.66, 39.59], [-1.13, 3.77, 39.58], [-7.31, 2.04, 39.61], [-2.45, 2.04, 39.58], [-6.03, 3.82, 39.52], [-8.58, 5.6, 39.52], [-6.07, 1.15, 38.1], [-8.55, 2.93, 38.1], [-7.31, 4.71, 38.09], [-3.75, 2.83, 38.09], [-1.14, 1.25, 38.09], [-6.0, 3.93, 36.66], [-8.62, 5.51, 36.66], [-2.45, 2.04, 36.65], [-3.73, 5.59, 36.67], [-1.16, 3.84, 36.67], [-3.73, 2.93, 35.25], [-1.16, 1.15, 35.25], [-7.31, 4.71, 35.23], [-2.45, 4.72, 35.25], [-6.03, 1.15, 35.22], [-8.59, 2.93, 35.22], [-6.03, 3.83, 33.82], [-8.5, 5.6, 33.69], [-7.3, 2.08, 33.77], [-3.78, 5.52, 33.87], [-1.09, 3.98, 33.82], [-5.99, 1.33, 32.32], [-8.52, 2.91, 32.31], [-2.45, 4.76, 32.4], [-3.74, 3.01, 32.35], [-1.15, 1.21, 32.47], [-3.71, 0.4, 31.1], [-1.35, 3.96, 30.92], [-7.11, 2.14, 30.81], [-2.37, 2.07, 31.2], [-6.0, 3.97, 30.84], [-8.56, 0.68, 30.6], [-5.89, 1.2, 29.41], [-8.25, 4.33, 27.91], [-7.23, 4.95, 29.53], [-3.67, 4.48, 28.7], [-1.44, 1.24, 29.37]], "largest_force_eV_per_A": 0.168}, "notes_on_the_results": {"warnings": ["ZnPdF₆'s bare levels, and so the dipole, are those of its partly filled plane, and may be far from a real surface's. So may the line-up, where the crystals hardly bond.", "The joined cell has rearranged, moving an atom of F in ZnPdF₆ by 3.2 Å and an atom of Ti in Ti₃O by 2.1 Å, and another search could end elsewhere.", "The crystals have begun to react or mix, and the values include that. These atoms have lost at least half of their shortest bonds to their own crystal, and are bonded to the other: 7 F of ZnPdF₆ (from Pd to Ti), 2 Pd of ZnPdF₆ (from F to Ti), 3 F of ZnPdF₆ (from Zn to Ti) and 2 Ti of Ti₃O (from O to F)."]}, "run_times": ["structure search with the learned potential PET-MAD and D3 (144 atoms): 517 s on 16 vCPUs (AMD EPYC).", "r²SCAN+rVV10 potentials and edges of a bulk crystal in our DFT code (8 atoms): 8 s on 16 vCPUs (AMD EPYC).", "HSE06 band edges of a bulk crystal in our DFT code (8 atoms): 15 s on 16 vCPUs (AMD EPYC).", "r²SCAN+rVV10 relaxation of a slab in our DFT code, 4 runs (48 to 144 atoms): 92 to 2,508 s each on 16 vCPUs (AMD EPYC, Intel Xeon).", "r²SCAN+rVV10 single point of a slab in our DFT code, 3 runs (48 to 144 atoms): 45 to 607 s each on 16 vCPUs (AMD EPYC)."]}